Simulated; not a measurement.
{"material": "P6₃/mmc MoS₂(0001) on Pnma CuSbS₂(001)", "family": "junctions of semiconductors and insulators", "design": {"substrate": "CuSbS2", "film": "MoS2", "fit": 1}, "method": "One abrupt interface between two stoichiometric slabs in vacuum, at 0 K, with the film strained to the substrate. Indices are on the axes of each space group's standard setting. Each crystal was relaxed beforehand in r²SCAN+rVV10 in VASP. The learned potential PET-MAD ranked its faces and endings, and with D3 chose the arrangement, and but for magnetic metals and some other magnets set the film's thinning and inner displacements and each slab's far face, which DFT holds as they are. r²SCAN+rVV10 in our DFT code (PAW, 480 eV, dipole correction) relaxed up to 6 Å on each side of the interface, and the same atoms of each slab alone, for up to three pairs of endings. The values are those of the pair with the highest work of separation less the cost of its two cuts, which is the potential's less what the bare slabs gain in DFT. Band edges are those of the unstrained bulk crystals in HSE06, plus any spin–orbit shift from r²SCAN in VASP, lined up by the atoms' potentials in each slab's middle, and followed to the interface along any field there.", "check_against_measurements": {"summary": "The valence offsets were compared with published measurements on 103 pairs, whatever face was measured, and the conduction offsets on 40, many of them derived from measured gaps. They were 0.91 and 0.93 eV off (root mean square). Half of the valence offsets were within 0.38 eV, but 19 missed by over 1 eV, and the worst by 3.9 eV. Sorted afterwards, those with a face that is said to be made neutral by a partly filled plane, or with a warning of a field, did no better than predicting no change, and those with a gap of over 6 eV were about 1.2 eV off. The work and the dipole are unchecked. About a fifth of the library was added after this comparison: most of its magnets, ordered alloys and semimetals, every crystal of over 24 atoms, and those with Pr, Nd or a noble gas.", "properties": {"valence offset": {"bar": "missed, with a mean error in a change of 0.92 eV, against a bar of 0.35 and 1.76 for predicting no change", "least_change_taken_as_resolved": "0.95 eV"}, "conduction offset": {"bar": "missed, with a mean error in a change of 0.70 eV, against a bar of 0.35 and 1.42 for predicting no change", "least_change_taken_as_resolved": "0.95 eV"}}}, "warnings": ["Nothing tests how far the two crystals would react in time, or whether this interface could be grown. Other faces, endings or oxygen contents can give very different values."], "substrate": {"formula": "CuSbS2", "space_group": "Pnma", "lattice_lengths_A": [6.042, 3.769, 14.415], "face": "(001)", "cells_in_the_ending": 1, "outer_planes_before_relaxing": "Sb, S at 0.5 Å, CuS at 1.6 Å", "on_the_relaxed_bare_face": "each element's outermost atom lies at a depth of 0.0 Å for Sb, 0.4 Å for S and 1.5 Å for Cu", "hse06_gap_eV": 1.64, "r2scan_rvv10_gap_without_spin_orbit_coupling_eV": 1.0, "spin_orbit_coupling_included": true, "bare_ionisation_energy_eV": 5.1, "bare_electron_affinity_eV": 3.46}, "film": {"formula": "MoS2", "space_group": "P6_3/mmc", "lattice_lengths_A": [3.175, 3.175, 12.402], "face": "(0001)", "cells_in_the_ending": 1, "outer_planes_before_relaxing": "S, Mo at 1.6 Å", "on_the_relaxed_bare_face": "each element's outermost atom lies at a depth of 0.0 Å for S and 1.6 Å for Mo", "note": "The lattice lengths are the unstrained crystal's, and the bare levels the strained film's.", "hse06_gap_eV": 1.45, "r2scan_rvv10_gap_without_spin_orbit_coupling_eV": 1.01, "spin_orbit_coupling_included": true, "bare_ionisation_energy_eV": 5.66, "bare_electron_affinity_eV": 4.22}, "fit": "8 cells of MoS₂(0001) on 3 of CuSbS₂(001), with [11-20] along [100], in 68.3 Å² and 192 atoms; the film is strained by +2.8% and −4.8% in the plane and +1.4% along its normal", "values": {"valence_offset_eV": -0.31, "conduction_offset_eV": -0.5, "work_of_separation_J_per_m2": 0.3, "shortest_distance_across_A": 3.38, "interface_dipole_eV": 0.25, "alignment": "staggered (type II), with the lower conduction edge in MoS₂ and the higher valence edge in CuSbS₂"}, "standard_errors": {}, "definitions": {"valence_offset_eV": "The film's valence edge less the substrate's.", "conduction_offset_eV": "The film's conduction edge less the substrate's.", "work_of_separation_J_per_m2": "The energy to part the interface into two relaxed slabs, with the film still strained.", "shortest_distance_across_A": "The shortest distance between an atom of the substrate and one of the film.", "interface_dipole_eV": "How far joining raises the film's levels against the substrate's, from where a common vacuum level puts them."}, "search": ["the learned potential PET-MAD, with D3's dispersion, relaxed 32 placings of 2 pairs of endings, and has a work of separation of 0.37 J/m² for this one", "CuSbS₂ ends, before relaxing and in one cell of its face, in Sb, S at 0.5 Å, CuS at 1.6 Å", "MoS₂ ends, before relaxing and in one cell of its face, in S, Mo at 1.6 Å"], "other_endings": ["in the same DFT with CuSbS₂ ending in CuS, S at 1.2 Å, Sb at 1.7 Å, which ranks 0.02 J/m² behind: valence offset +0.25 eV, conduction offset +0.06 eV, dipole +0.05 eV and work of separation 0.29 J/m², with a bare ionisation energy of 5.86 eV for CuSbS₂ and S–S nearest across (its joined cell's furthest atom, of Cu, moved 0.48 Å)"], "bonding": "shortest distance across 3.38 Å (S–Sb, the film's atom first); contacts within 1.17 times their covalent radii and 0.7 Å of both atoms' shortest: none", "structure": {"cell_A": [[0.0, 6.042, 0.0], [-11.306, 0.0, 0.0], [0.0, 0.0, 64.8]], "symbols": "Sb S Cu S S Cu S Sb Sb S Cu S S Cu S Sb Sb S Cu S S Cu S Sb Sb S Cu S S Cu S Sb Sb S Cu S S Cu S Sb Sb S Cu S S Cu S Sb Sb S Cu S S Cu S Sb Sb S Cu S S Cu S Sb Sb S Cu S S Cu S Sb Sb S Cu S S Cu S Sb Sb S Cu S S Cu S Sb Sb S Cu S S Cu S Sb S Mo S S Mo S S Mo S S Mo S S Mo S S Mo S S Mo S S Mo S S Mo S S Mo S S Mo S S Mo S S Mo S S Mo S S Mo S S Mo S S Mo S S Mo S S Mo S S Mo S S Mo S S Mo S S Mo S S Mo S S Mo S S Mo S S Mo S S Mo S S Mo S S Mo S S Mo S S Mo S", "substrate_atoms": 96, "positions_from_the_learned_potential_A": [[-6.59, 4.49, 6.53], [-6.59, 0.78, 6.91], [-4.7, 1.5, 7.98], [-4.71, 3.76, 8.11], [-4.72, 0.77, 10.14], [-4.71, 4.53, 10.24], [-6.6, 3.77, 11.3], [-6.6, 1.37, 11.78], [-4.71, 4.67, 13.62], [-4.71, 2.27, 14.1], [-6.6, 1.52, 15.18], [-6.6, 5.28, 15.27], [-6.6, 2.26, 17.34], [-6.6, 4.54, 17.42], [-4.71, 5.29, 18.51], [-4.71, 1.65, 18.99], [-6.6, 4.39, 20.82], [-6.6, 0.75, 21.31], [-4.71, 1.51, 22.39], [-4.71, 3.78, 22.48], [-4.71, 0.76, 24.54], [-4.71, 4.53, 24.63], [-6.6, 3.77, 25.71], [-6.6, 1.37, 26.2], [-4.71, 4.67, 28.03], [-4.71, 2.27, 28.52], [-6.59, 1.51, 29.58], [-6.59, 5.27, 29.68], [-6.6, 2.29, 31.71], [-6.56, 4.56, 31.87], [-4.71, 5.3, 32.93], [-4.7, 1.61, 33.28], [-2.82, 4.49, 6.53], [-2.82, 0.78, 6.91], [-0.93, 1.5, 7.98], [-0.94, 3.76, 8.11], [-0.95, 0.77, 10.14], [-0.94, 4.53, 10.24], [-2.83, 3.77, 11.3], [-2.83, 1.37, 11.78], [-0.94, 4.67, 13.62], [-0.94, 2.27, 14.1], [-2.83, 1.52, 15.18], [-2.83, 5.28, 15.27], [-2.83, 2.26, 17.34], [-2.83, 4.54, 17.42], [-0.94, 5.29, 18.51], [-0.94, 1.65, 18.99], [-2.83, 4.39, 20.82], [-2.83, 0.75, 21.31], [-0.94, 1.51, 22.39], [-0.94, 3.78, 22.48], [-0.94, 0.76, 24.54], [-0.94, 4.53, 24.63], [-2.83, 3.77, 25.71], [-2.83, 1.37, 26.2], [-0.94, 4.67, 28.03], [-0.94, 2.27, 28.52], [-2.82, 1.51, 29.57], [-2.83, 5.27, 29.68], [-2.84, 2.32, 31.68], [-2.83, 4.59, 31.88], [-0.95, 5.29, 32.93], [-0.98, 1.61, 33.28], [-10.36, 4.49, 6.53], [-10.36, 0.78, 6.91], [-8.47, 1.5, 7.98], [-8.48, 3.76, 8.11], [-8.48, 0.77, 10.14], [-8.48, 4.53, 10.24], [-10.36, 3.77, 11.3], [-10.36, 1.37, 11.78], [-8.48, 4.67, 13.62], [-8.48, 2.27, 14.1], [-10.36, 1.52, 15.18], [-10.36, 5.28, 15.27], [-10.36, 2.26, 17.34], [-10.36, 4.54, 17.42], [-8.48, 5.29, 18.51], [-8.48, 1.65, 18.99], [-10.36, 4.39, 20.82], [-10.36, 0.75, 21.31], [-8.48, 1.51, 22.39], [-8.48, 3.78, 22.48], [-8.48, 0.76, 24.54], [-8.48, 4.53, 24.63], [-10.36, 3.77, 25.71], [-10.36, 1.37, 26.2], [-8.48, 4.67, 28.03], [-8.48, 2.27, 28.52], [-10.36, 1.51, 29.59], [-10.37, 5.27, 29.68], [-10.38, 2.29, 31.71], [-10.4, 4.56, 31.87], [-8.48, 5.22, 32.86], [-8.48, 1.52, 33.28], [-9.52, 1.27, 58.27], [-8.56, 5.8, 56.71], [-9.52, 1.27, 55.14], [-8.56, 5.8, 52.08], [-9.52, 1.27, 50.51], [-8.56, 5.81, 48.95], [-9.51, 1.27, 45.79], [-8.55, 5.8, 44.23], [-9.51, 1.27, 42.66], [-8.55, 5.81, 39.64], [-9.5, 1.28, 38.07], [-8.55, 5.81, 36.51], [-6.7, 5.8, 58.27], [-5.74, 4.29, 56.71], [-6.7, 5.8, 55.14], [-5.73, 4.29, 52.08], [-6.69, 5.8, 50.51], [-5.73, 4.3, 48.95], [-6.69, 5.8, 45.79], [-5.72, 4.29, 44.23], [-6.69, 5.8, 42.66], [-5.71, 4.3, 39.62], [-6.69, 5.8, 38.06], [-5.73, 4.29, 36.48], [-9.52, 4.29, 58.27], [-8.56, 2.78, 56.71], [-9.52, 4.29, 55.14], [-8.56, 2.78, 52.08], [-9.52, 4.29, 50.51], [-8.56, 2.78, 48.95], [-9.51, 4.29, 45.79], [-8.55, 2.78, 44.23], [-9.51, 4.29, 42.66], [-8.55, 2.8, 39.64], [-9.52, 4.3, 38.07], [-8.55, 2.8, 36.51], [-6.7, 2.78, 58.27], [-5.74, 1.27, 56.71], [-6.7, 2.78, 55.14], [-5.73, 1.27, 52.08], [-6.69, 2.78, 50.51], [-5.73, 1.27, 48.95], [-6.69, 2.78, 45.79], [-5.72, 1.27, 44.23], [-6.69, 2.78, 42.66], [-5.71, 1.28, 39.62], [-6.68, 2.79, 38.06], [-5.74, 1.27, 36.49], [-3.87, 1.27, 58.27], [-2.91, 5.8, 56.71], [-3.87, 1.27, 55.14], [-2.9, 5.8, 52.08], [-3.87, 1.27, 50.51], [-2.91, 5.81, 48.95], [-3.86, 1.27, 45.79], [-2.9, 5.8, 44.23], [-3.86, 1.27, 42.66], [-2.9, 5.81, 39.6], [-3.86, 1.28, 38.03], [-2.89, 5.81, 36.47], [-1.04, 5.8, 58.27], [-0.08, 4.29, 56.71], [-1.04, 5.8, 55.14], [-0.08, 4.29, 52.08], [-1.04, 5.8, 50.51], [-0.08, 4.3, 48.95], [-1.03, 5.8, 45.79], [-0.07, 4.29, 44.23], [-1.03, 5.8, 42.66], [-0.08, 4.3, 39.62], [-1.03, 5.8, 38.04], [-0.06, 4.3, 36.48], [-3.87, 4.29, 58.27], [-2.91, 2.78, 56.71], [-3.87, 4.29, 55.14], [-2.9, 2.78, 52.08], [-3.87, 4.29, 50.51], [-2.91, 2.78, 48.95], [-3.86, 4.29, 45.79], [-2.9, 2.78, 44.23], [-3.86, 4.29, 42.66], [-2.9, 2.79, 39.6], [-3.86, 4.3, 38.03], [-2.89, 2.79, 36.47], [-1.04, 2.78, 58.27], [-0.08, 1.27, 56.71], [-1.04, 2.78, 55.14], [-0.08, 1.27, 52.08], [-1.04, 2.78, 50.51], [-0.08, 1.27, 48.95], [-1.03, 2.78, 45.79], [-0.07, 1.27, 44.23], [-1.03, 2.78, 42.66], [-0.08, 1.28, 39.62], [-1.03, 2.79, 38.04], [-0.05, 1.27, 36.5]], "relaxed_positions_A": [[-6.59, 4.49, 6.53], [-6.59, 0.78, 6.91], [-4.7, 1.5, 7.98], [-4.71, 3.76, 8.11], [-4.72, 0.77, 10.14], [-4.71, 4.53, 10.24], [-6.6, 3.77, 11.3], [-6.6, 1.37, 11.78], [-4.71, 4.67, 13.62], [-4.71, 2.27, 14.1], [-6.6, 1.52, 15.18], [-6.6, 5.28, 15.27], [-6.6, 2.26, 17.34], [-6.6, 4.54, 17.42], [-4.71, 5.29, 18.51], [-4.71, 1.65, 18.99], [-6.6, 4.39, 20.82], [-6.6, 0.75, 21.31], [-4.71, 1.51, 22.39], [-4.71, 3.78, 22.48], [-4.71, 0.76, 24.54], [-4.71, 4.53, 24.63], [-6.6, 3.77, 25.71], [-6.6, 1.37, 26.2], [-4.71, 4.67, 28.03], [-4.71, 2.27, 28.52], [-6.59, 1.51, 29.61], [-6.59, 5.28, 29.68], [-6.59, 2.31, 31.73], [-6.57, 4.57, 31.85], [-4.71, 5.28, 32.94], [-4.68, 1.6, 33.28], [-2.82, 4.49, 6.53], [-2.82, 0.78, 6.91], [-0.93, 1.5, 7.98], [-0.94, 3.76, 8.11], [-0.95, 0.77, 10.14], [-0.94, 4.53, 10.24], [-2.83, 3.77, 11.3], [-2.83, 1.37, 11.78], [-0.94, 4.67, 13.62], [-0.94, 2.27, 14.1], [-2.83, 1.52, 15.18], [-2.83, 5.28, 15.27], [-2.83, 2.26, 17.34], [-2.83, 4.54, 17.42], [-0.94, 5.29, 18.51], [-0.94, 1.65, 18.99], [-2.83, 4.39, 20.82], [-2.83, 0.75, 21.31], [-0.94, 1.51, 22.39], [-0.94, 3.78, 22.48], [-0.94, 0.76, 24.54], [-0.94, 4.53, 24.63], [-2.83, 3.77, 25.71], [-2.83, 1.37, 26.2], [-0.94, 4.67, 28.03], [-0.94, 2.27, 28.52], [-2.83, 1.5, 29.59], [-2.83, 5.28, 29.68], [-2.84, 2.34, 31.68], [-2.83, 4.6, 31.87], [-0.95, 5.29, 32.95], [-0.98, 1.61, 33.27], [-10.36, 4.49, 6.53], [-10.36, 0.78, 6.91], [-8.47, 1.5, 7.98], [-8.48, 3.76, 8.11], [-8.48, 0.77, 10.14], [-8.48, 4.53, 10.24], [-10.36, 3.77, 11.3], [-10.36, 1.37, 11.78], [-8.48, 4.67, 13.62], [-8.48, 2.27, 14.1], [-10.36, 1.52, 15.18], [-10.36, 5.28, 15.27], [-10.36, 2.26, 17.34], [-10.36, 4.54, 17.42], [-8.48, 5.29, 18.51], [-8.48, 1.65, 18.99], [-10.36, 4.39, 20.82], [-10.36, 0.75, 21.31], [-8.48, 1.51, 22.39], [-8.48, 3.78, 22.48], [-8.48, 0.76, 24.54], [-8.48, 4.53, 24.63], [-10.36, 3.77, 25.71], [-10.36, 1.37, 26.2], [-8.48, 4.67, 28.03], [-8.48, 2.27, 28.52], [-10.37, 1.51, 29.61], [-10.37, 5.28, 29.68], [-10.38, 2.32, 31.73], [-10.4, 4.57, 31.85], [-8.48, 5.22, 32.87], [-8.49, 1.51, 33.27], [-9.57, 1.28, 58.35], [-8.61, 5.81, 56.79], [-9.57, 1.28, 55.22], [-8.61, 5.81, 52.16], [-9.57, 1.28, 50.59], [-8.61, 5.81, 49.03], [-9.56, 1.28, 45.87], [-8.6, 5.81, 44.31], [-9.56, 1.28, 42.74], [-8.54, 5.81, 39.65], [-9.5, 1.28, 38.09], [-8.55, 5.81, 36.52], [-6.74, 5.81, 58.35], [-5.78, 4.3, 56.79], [-6.75, 5.81, 55.22], [-5.78, 4.3, 52.16], [-6.74, 5.81, 50.59], [-5.78, 4.3, 49.03], [-6.73, 5.81, 45.87], [-5.77, 4.3, 44.31], [-6.73, 5.81, 42.74], [-5.7, 4.3, 39.63], [-6.69, 5.8, 38.07], [-5.74, 4.3, 36.49], [-9.57, 4.3, 58.35], [-8.61, 2.79, 56.79], [-9.57, 4.3, 55.22], [-8.61, 2.79, 52.16], [-9.57, 4.3, 50.59], [-8.61, 2.79, 49.03], [-9.56, 4.3, 45.87], [-8.6, 2.79, 44.31], [-9.56, 4.3, 42.74], [-8.54, 2.8, 39.65], [-9.51, 4.31, 38.08], [-8.55, 2.81, 36.53], [-6.74, 2.79, 58.35], [-5.78, 1.28, 56.79], [-6.75, 2.79, 55.22], [-5.78, 1.28, 52.16], [-6.74, 2.79, 50.59], [-5.78, 1.28, 49.03], [-6.73, 2.79, 45.87], [-5.77, 1.28, 44.31], [-6.73, 2.79, 42.74], [-5.71, 1.28, 39.62], [-6.68, 2.79, 38.07], [-5.75, 1.27, 36.5], [-3.92, 1.28, 58.35], [-2.96, 5.81, 56.79], [-3.92, 1.28, 55.22], [-2.95, 5.81, 52.16], [-3.91, 1.28, 50.59], [-2.95, 5.81, 49.03], [-3.91, 1.28, 45.87], [-2.95, 5.81, 44.31], [-3.91, 1.28, 42.74], [-2.9, 5.81, 39.6], [-3.86, 1.28, 38.04], [-2.89, 5.81, 36.46], [-1.09, 5.81, 58.35], [-0.13, 4.3, 56.79], [-1.09, 5.81, 55.22], [-0.13, 4.3, 52.16], [-1.09, 5.81, 50.59], [-0.13, 4.3, 49.03], [-1.08, 5.81, 45.87], [-0.12, 4.3, 44.31], [-1.08, 5.81, 42.74], [-0.08, 4.3, 39.62], [-1.03, 5.81, 38.05], [-0.05, 4.3, 36.48], [-3.92, 4.3, 58.35], [-2.96, 2.79, 56.79], [-3.92, 4.3, 55.22], [-2.95, 2.79, 52.16], [-3.91, 4.3, 50.59], [-2.95, 2.79, 49.03], [-3.91, 4.3, 45.87], [-2.95, 2.79, 44.31], [-3.91, 4.3, 42.74], [-2.9, 2.79, 39.6], [-3.86, 4.3, 38.04], [-2.89, 2.79, 36.47], [-1.09, 2.79, 58.35], [-0.13, 1.28, 56.79], [-1.09, 2.79, 55.22], [-0.13, 1.28, 52.16], [-1.09, 2.79, 50.59], [-0.13, 1.28, 49.03], [-1.08, 2.79, 45.87], [-0.12, 1.28, 44.31], [-1.08, 2.79, 42.74], [-0.08, 1.28, 39.62], [-1.03, 2.79, 38.05], [-0.04, 1.27, 36.51]], "largest_force_eV_per_A": 0.018}, "run_times": ["structure search with the learned potential PET-MAD and D3 (192 atoms): 279 s on 16 vCPUs (AMD EPYC).", "r²SCAN+rVV10 potentials and edges of a bulk crystal in our DFT code, 2 runs (6 to 16 atoms): 5 to 7 s each on 16 vCPUs (AMD EPYC, Intel Xeon).", "HSE06 band edges of a bulk crystal in our DFT code, 2 runs (6 to 16 atoms): 6 to 11 s each on 16 vCPUs (AMD EPYC).", "r²SCAN+rVV10 relaxation of a slab in our DFT code, 5 runs (96 to 192 atoms): 67 to 458 s each on 16 vCPUs (Intel Xeon).", "r²SCAN+rVV10 single point of a slab in our DFT code, 5 runs (96 to 192 atoms): 60 to 392 s each on 16 vCPUs (AMD EPYC, Intel Xeon)."]}